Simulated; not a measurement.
{"material": "P4₂/n Zr₃Si(100) on I4/mmm Sr₂ZnN₂(001)", "family": "metals on semiconductors and insulators", "design": {"substrate": "Sr2ZnN2", "film": "Zr3Si", "fit": 1}, "method": "One abrupt interface between two stoichiometric slabs in vacuum, at 0 K, with the film strained to the substrate. Indices are on the axes of each space group's standard setting. Each crystal was relaxed beforehand in r²SCAN+rVV10 in VASP. The learned potential PET-MAD ranked its faces and endings, and with D3 chose the arrangement, and but for magnetic metals and some other magnets set the film's thinning and inner displacements and each slab's far face, which DFT holds as they are. r²SCAN+rVV10 in our DFT code (PAW, 480 eV, dipole correction) relaxed up to 6 Å on each side of the interface, and the same atoms of each slab alone, for up to three pairs of endings. The values are those of the pair with the highest work of separation less the cost of its two cuts, which is the potential's less what the bare slabs gain in DFT. Band edges are those of the unstrained bulk crystals in HSE06, plus any spin–orbit shift from r²SCAN in VASP, lined up by the atoms' potentials in each slab's middle, and followed to the interface along any field there.", "check_against_measurements": {"summary": "The barriers were compared with published measurements on 249 pairs, whatever face was measured and with a pair's two barriers related by its measured gap, and were 0.45 eV off for electrons and 0.53 for holes (root mean square), with the largest misses on wide gaps. Their differences between two substrates under one metal beat predicting none, though for electrons only narrowly without the gaps of over 5 eV, but those between two metals on one substrate didn't: they were 0.44 eV off against 0.38, though 70% of those measured at 0.2 eV or more had the right sign. The works were compared with those of 62 pairs, mostly from liquid drops on ceramics or glass and then raised by 28% (the median by which the solid metals' calculated surface energies exceed their liquids' measured surface tensions), and were 0.76 J/m² too high on average, most of all on nitrides, SiC and diamond, and their differences were worse than predicting none (1.04 against 0.54 J/m²). The dipole is unchecked. Where two metals' barriers were calculated to differ by 0.65 eV or more, the measured difference was typically a third of that, so a ranking of metals is the calculation's, and may not hold in real contacts. The 25 electron barriers that were calculated at 0.6 eV or less, with 1.5 eV or more for holes, were 0.5 eV too low on average. About a fifth of the library was added after this comparison: most of its magnets, ordered alloys and semimetals, every crystal of over 24 atoms, and those with Pr, Nd or a noble gas. Eleven electron barriers with those metals, seven of them Cr's, were then 0.77 eV off, or 0.43 without Cr on BN, which was 2.2 eV too low. Three more were stopped unfinished.", "properties": {"electron barrier": {"bar": "missed, with an error in a change of substrate of 0.63 eV, against a bar of 0.40 and 1.31 for predicting no change", "least_change_taken_as_resolved": "0.65 eV"}, "hole barrier": {"bar": "missed, with an error in a change of substrate of 0.80 eV, against a bar of 0.40 and 1.71 for predicting no change", "least_change_taken_as_resolved": "0.8 eV"}}, "failed": {"a barrier's change between two metals on one substrate": "an error of 0.44 eV, against a bar of 0.40 and 0.38 for predicting no change", "work of separation": "an error in a change of 1.04 J/m², against a bar of 0.45 and 0.54 for predicting no change"}}, "known_limit": "Against measurements of liquid metals on crystals with a gap, this method's works of separation did worse than predicting no change. They are those of ideal, clean faces, and can be many times the measured ones, above all on diamond, SiC and nitrides. Our DFT code often warns that a k-mesh, which is shifted off Γ, lacks the crystal's symmetry. For 107 bulk crystals with that warning, the HSE06 gaps were within 0.1 eV of VASP's. Its effect on the slabs is untested.", "warnings": ["Only those faces of Zr₃Si that have small cells were tried, so it may have one of lower energy.", "Nothing tests how far the two crystals would react in time, or whether this interface could be grown. Other faces, endings or oxygen contents can give very different values."], "caution": "Some of these results are doubtful; see the notes after them.", "substrate": {"formula": "Sr2ZnN2", "space_group": "I4/mmm", "lattice_lengths_A": [3.841, 3.841, 12.784], "face": "(001)", "cells_in_the_ending": 1, "outer_planes_before_relaxing": "SrN, Zn at 2.0 Å", "on_the_relaxed_bare_face": "each element's outermost atom lies at a depth of 0.0 Å for Sr, 0.2 Å for N and 2.1 Å for Zn", "hse06_gap_eV": 1.62, "r2scan_rvv10_gap_without_spin_orbit_coupling_eV": 1.08, "spin_orbit_coupling_included": true, "bare_ionisation_energy_eV": 2.22, "bare_electron_affinity_eV": 0.6}, "film": {"formula": "Zr3Si", "space_group": "P4_2/n", "lattice_lengths_A": [11.0, 11.0, 5.432], "face": "(100)", "cells_in_the_ending": 1, "outer_planes_before_relaxing": "Zr₂, Zr at 0.6 Å, ZrSi at 1.2 Å, Zr at 1.5 Å", "on_the_relaxed_bare_face": "each element's outermost atom lies at a depth of 0.0 Å for Zr and 1.1 Å for Si", "note": "The lattice lengths are the unstrained crystal's, and the bare levels the strained film's.", "bare_work_function_eV": 3.44}, "fit": "1 cell of Zr₃Si(100) on 4 of Sr₂ZnN₂(001), with [001] along [1-10], in 59.0 Å² and 128 atoms; the film is strained by +0.0% and −1.2% in the plane and +0.6% along its normal", "values": {"electron_barrier_eV": 0.25, "hole_barrier_eV": 1.37, "work_of_separation_J_per_m2": 2.16, "shortest_distance_across_A": 2.05, "interface_dipole_eV": 2.59}, "standard_errors": {"electron_barrier_eV": 0.07, "hole_barrier_eV": 0.07, "interface_dipole_eV": 0.07}, "definitions": {"electron_barrier_eV": "The substrate's conduction edge less the Fermi level.", "hole_barrier_eV": "The Fermi level less the substrate's valence edge.", "work_of_separation_J_per_m2": "The energy to part the interface into two relaxed slabs, with the film still strained.", "shortest_distance_across_A": "The shortest distance between an atom of the substrate and one of the film.", "interface_dipole_eV": "How far joining raises the film's levels against the substrate's, from where a common vacuum level puts them.", "standard_errors": "Rough allowances for tied endings, a field in a slab, charge in r²SCAN's bands or a semimetal's gap on the k-mesh. They aren't statistical, and leave out the method's own error."}, "search": ["the learned potential PET-MAD, with D3's dispersion, relaxed 30 placings of 3 pairs of endings, and has a work of separation of 2.49 J/m² for this one", "Sr₂ZnN₂ ends, before relaxing and in one cell of its face, in SrN, Zn at 2.0 Å", "Zr₃Si ends, before relaxing and in one cell of its face, in Zr₂, Zr at 0.6 Å, ZrSi at 1.2 Å, Zr at 1.5 Å"], "other_endings": ["in the same DFT with Zr₃Si ending in ZrSi, Zr₂ at 0.7 Å, Zr at 1.2 Å, ZrSi at 1.8 Å, which ranks 0.16 J/m² behind: electron barrier 0.24 eV, hole barrier 1.38 eV, dipole +2.77 eV and work of separation 1.96 J/m², with a bare work function of 3.60 eV for Zr₃Si and Zr–N nearest across (its joined cell's furthest atom, of Zr, moved 0.84 Å; less sure, for a field in a slab and states deep in a bare slab's gap)", "in the same DFT with Zr₃Si ending in ZrSi, ZrSi at 0.8 Å, Zr₂ at 1.5 Å, Zr at 2.0 Å, which ranks 0.30 J/m² behind: electron barrier 0.26 eV, hole barrier 1.36 eV, dipole +2.98 eV and work of separation 1.86 J/m², with a bare work function of 3.83 eV for Zr₃Si and Zr–N nearest across (its joined cell's furthest atom, of Si, moved 2.50 Å; less sure, for a field in a slab, states deep in a bare slab's gap and a rearranged joined cell)"], "bonding": "shortest distance across 2.05 Å (Zr–N, the film's atom first); contacts within 1.17 times their covalent radii and 0.7 Å of both atoms' shortest: Zr–N 6.8 per nm² at 2.05–2.13 Å, Si–Sr 1.7 per nm² at 3.13 Å, Zr–Sr 1.7 per nm² at 3.43 Å", "structure": {"cell_A": [[3.841, 3.841, 0.0], [-7.682, 7.682, 0.0], [0.0, 0.0, 56.0]], "symbols": "Sr N Zn N Sr Sr N Zn N Sr Sr N Zn N Sr Sr N Zn N Sr Sr N Zn N Sr Sr N Zn N Sr Sr N Zn N Sr Sr N Zn N Sr Sr N Zn N Sr Sr N Zn N Sr Sr N Zn N Sr Sr N Zn N Sr Sr N Zn N Sr Sr N Zn N Sr Sr N Zn N Sr Sr N Zn N Sr Si Zr Zr Si Zr Zr Zr Zr Si Zr Zr Si Zr Zr Zr Zr Si Zr Zr Si Zr Zr Zr Zr Si Zr Zr Si Zr Zr Zr Zr Si Zr Zr Si Zr Zr Zr Zr Si Zr Zr Si Zr Zr Zr Zr", "substrate_atoms": 80, "positions_from_the_learned_potential_A": [[-3.84, 3.84, 7.6], [-1.92, 5.76, 7.89], [-1.92, 5.76, 9.71], [-1.92, 5.76, 11.53], [-0.0, 7.68, 11.71], [-1.92, 5.76, 14.06], [-0.0, 7.68, 14.25], [-0.0, 7.68, 16.08], [-0.0, 7.68, 17.91], [-1.92, 5.76, 18.1], [-0.0, 7.68, 20.45], [-1.92, 5.76, 20.65], [-1.92, 5.76, 22.47], [-1.92, 5.76, 24.3], [-0.0, 7.68, 24.49], [-1.92, 5.75, 26.73], [-0.0, 7.67, 26.93], [-0.02, 7.65, 28.7], [-0.04, 7.63, 30.52], [-1.94, 5.71, 30.23], [-3.84, 7.68, 7.6], [-5.76, 5.76, 7.89], [-5.76, 5.76, 9.71], [-1.92, 9.6, 11.53], [-3.85, 7.68, 11.71], [-1.92, 9.6, 14.06], [-3.84, 7.68, 14.25], [-3.84, 7.68, 16.08], [-3.84, 7.68, 17.91], [-1.92, 9.6, 18.1], [-3.84, 7.68, 20.45], [-1.92, 9.6, 20.65], [-1.92, 9.6, 22.47], [-1.92, 9.6, 24.3], [-3.84, 7.68, 24.49], [-5.78, 5.78, 26.81], [-3.84, 7.68, 27.07], [-3.88, 7.68, 28.87], [-3.77, 7.55, 30.74], [-1.98, 9.62, 30.66], [-7.68, 7.68, 7.6], [-5.76, 9.6, 7.89], [-5.76, 9.6, 9.71], [1.92, 1.92, 11.53], [3.84, 3.84, 11.71], [1.92, 1.92, 14.06], [3.84, 3.84, 14.25], [3.84, 3.84, 16.08], [3.84, 3.84, 17.91], [1.92, 1.92, 18.1], [3.84, 3.84, 20.45], [1.92, 1.92, 20.65], [1.92, 1.92, 22.47], [1.92, 1.92, 24.3], [3.84, 3.84, 24.49], [1.93, 1.94, 26.87], [0.01, 0.02, 27.18], [0.05, 0.11, 28.99], [0.08, 0.17, 30.91], [-5.55, 9.65, 30.98], [0.01, 3.84, 7.6], [-1.92, 1.92, 7.89], [-1.92, 1.92, 9.71], [1.92, 5.76, 11.53], [-0.0, 3.84, 11.71], [1.92, 5.76, 14.06], [-0.0, 3.84, 14.25], [-0.0, 3.84, 16.08], [-0.0, 3.84, 17.91], [1.92, 5.76, 18.1], [-0.0, 3.84, 20.45], [1.92, 5.76, 20.65], [1.92, 5.76, 22.47], [1.92, 5.76, 24.3], [-0.0, 3.84, 24.49], [1.93, 5.74, 26.83], [-0.01, 3.83, 27.18], [0.0, 3.73, 28.98], [-0.19, 3.88, 30.87], [1.85, 5.67, 30.77], [-1.94, 3.28, 48.4], [-0.56, 5.69, 48.29], [-2.77, 7.91, 47.73], [-5.3, 6.44, 47.66], [0.38, 2.73, 47.09], [-3.96, 10.98, 46.78], [-3.31, 4.87, 46.7], [1.45, 5.6, 46.11], [-1.21, 6.69, 45.88], [-5.05, 8.33, 45.72], [-2.05, 9.28, 44.98], [1.77, 3.21, 44.82], [-0.92, 4.28, 44.6], [-0.02, 1.24, 44.13], [-3.1, 6.66, 43.79], [0.25, 7.13, 43.5], [-5.67, 7.36, 43.05], [-4.3, 9.77, 42.88], [1.25, 4.2, 42.28], [-1.15, 2.85, 42.11], [-1.37, 8.79, 41.67], [-1.83, 5.42, 41.38], [0.4, 0.79, 41.06], [-4.21, 7.61, 40.6], [2.38, 2.59, 40.31], [0.75, 6.5, 40.19], [-0.17, 3.43, 39.44], [-1.8, 7.34, 39.32], [-2.89, 10.0, 39.03], [-3.66, 5.29, 38.58], [2.41, 4.51, 38.25], [-5.73, 8.82, 37.97], [-2.1, 3.26, 37.45], [-0.65, 5.74, 37.32], [-2.76, 7.83, 36.74], [-5.25, 6.42, 36.64], [0.27, 2.84, 36.12], [-4.05, 11.0, 35.99], [-3.2, 4.84, 35.46], [1.5, 5.69, 34.82], [-1.19, 6.65, 34.71], [-5.11, 8.48, 34.79], [-2.1, 9.4, 34.1], [1.68, 3.14, 33.84], [-0.64, 4.18, 32.91], [0.12, 0.47, 33.0], [-3.39, 7.0, 32.74], [0.0, 7.66, 32.55]], "relaxed_positions_A": [[-3.84, 3.84, 7.6], [-1.92, 5.76, 7.89], [-1.92, 5.76, 9.71], [-1.92, 5.76, 11.53], [-0.0, 7.68, 11.71], [-1.92, 5.76, 14.06], [0.0, 7.68, 14.25], [0.0, 7.68, 16.08], [0.0, 7.68, 17.91], [-1.92, 5.76, 18.1], [0.0, 7.68, 20.45], [-1.92, 5.76, 20.65], [-1.92, 5.76, 22.47], [-1.92, 5.76, 24.3], [0.0, 7.68, 24.49], [-1.92, 5.74, 26.75], [-0.01, 7.68, 26.91], [-0.03, 7.66, 28.68], [-0.02, 7.6, 30.49], [-1.92, 5.69, 30.2], [-3.84, 7.68, 7.6], [-5.76, 5.76, 7.89], [-5.76, 5.76, 9.71], [-1.92, 9.6, 11.53], [-3.85, 7.68, 11.71], [-1.92, 9.6, 14.06], [-3.84, 7.68, 14.25], [-3.84, 7.68, 16.08], [-3.84, 7.68, 17.91], [-1.92, 9.6, 18.1], [-3.84, 7.68, 20.45], [-1.92, 9.6, 20.65], [-1.92, 9.6, 22.47], [-1.92, 9.6, 24.3], [-3.84, 7.68, 24.49], [-5.78, 5.79, 26.82], [-3.83, 7.69, 27.05], [-3.87, 7.69, 28.85], [-3.74, 7.54, 30.71], [-1.97, 9.63, 30.66], [-7.68, 7.68, 7.6], [-5.76, 9.6, 7.89], [-5.76, 9.6, 9.71], [1.92, 1.92, 11.53], [3.84, 3.84, 11.71], [1.92, 1.92, 14.06], [3.84, 3.84, 14.25], [3.84, 3.84, 16.08], [3.84, 3.84, 17.91], [1.92, 1.92, 18.1], [3.84, 3.84, 20.45], [1.92, 1.92, 20.65], [1.92, 1.92, 22.47], [1.92, 1.92, 24.3], [3.84, 3.84, 24.49], [1.93, 1.95, 26.92], [0.04, 0.02, 27.14], [-0.0, 0.09, 28.99], [0.12, 0.12, 30.93], [-5.51, 9.6, 31.0], [0.01, 3.84, 7.6], [-1.92, 1.92, 7.89], [-1.92, 1.92, 9.71], [1.92, 5.76, 11.53], [-0.0, 3.84, 11.71], [1.92, 5.76, 14.06], [0.0, 3.84, 14.25], [0.0, 3.84, 16.08], [0.0, 3.84, 17.91], [1.92, 5.76, 18.1], [0.0, 3.84, 20.45], [1.92, 5.76, 20.65], [1.92, 5.76, 22.47], [1.92, 5.76, 24.3], [0.0, 3.84, 24.49], [1.93, 5.74, 26.85], [-0.05, 3.86, 27.16], [0.09, 3.65, 28.99], [-0.28, 3.89, 30.88], [1.85, 5.61, 30.79], [-1.95, 3.26, 48.4], [-0.57, 5.67, 48.29], [-2.78, 7.89, 47.73], [-5.31, 6.43, 47.67], [0.37, 2.72, 47.09], [-3.97, 10.97, 46.79], [-3.32, 4.86, 46.7], [1.44, 5.59, 46.11], [-1.22, 6.68, 45.88], [-5.06, 8.32, 45.72], [-2.06, 9.26, 44.98], [1.76, 3.2, 44.83], [-0.93, 4.26, 44.6], [-0.03, 1.22, 44.13], [-3.11, 6.64, 43.79], [0.24, 7.11, 43.5], [-5.68, 7.35, 43.05], [-4.31, 9.75, 42.88], [1.25, 4.19, 42.29], [-1.16, 2.83, 42.12], [-1.38, 8.77, 41.67], [-1.84, 5.41, 41.38], [0.39, 0.78, 41.06], [-4.22, 7.6, 40.61], [2.37, 2.57, 40.32], [0.74, 6.48, 40.19], [-0.18, 3.41, 39.44], [-1.81, 7.33, 39.32], [-2.9, 9.98, 39.03], [-3.67, 5.28, 38.58], [2.4, 4.49, 38.25], [-5.74, 8.81, 37.97], [-2.14, 3.23, 37.47], [-0.68, 5.71, 37.32], [-2.77, 7.82, 36.75], [-5.26, 6.4, 36.63], [0.25, 2.79, 36.12], [-4.05, 10.98, 35.97], [-3.22, 4.82, 35.46], [1.49, 5.66, 34.87], [-1.19, 6.64, 34.71], [-5.07, 8.44, 34.74], [-2.09, 9.36, 34.08], [1.68, 3.14, 33.84], [-0.67, 4.16, 32.93], [0.13, 0.51, 33.01], [-3.38, 6.95, 32.73], [0.03, 7.68, 32.54]], "largest_force_eV_per_A": 0.063}, "notes_on_the_results": {"warnings": ["The slab of Sr₂ZnN₂ carries a field, by which its levels are put 0.45 eV lower at the interface than in its middle. The values are less sure for that.", "Alone, the slab of Sr₂ZnN₂ has states deep in its gap, as a face that isn't fully reconstructed does. Its bare levels, the dipole and the work may therefore be far from a real surface's, and so may the line-up where the crystals hardly bond."]}, "run_times": ["structure search with the learned potential PET-MAD and D3 (128 atoms): 342 s on 16 vCPUs (AMD EPYC).", "r²SCAN+rVV10 potentials and edges of a bulk crystal in our DFT code (5 atoms): 4 s on 16 vCPUs (AMD EPYC).", "HSE06 band edges of a bulk crystal in our DFT code (5 atoms): 6 s on 16 vCPUs (AMD EPYC).", "r²SCAN+rVV10 relaxation of a slab in our DFT code, 4 runs (128 atoms): 2,236 to 4,189 s each on 16 vCPUs (Intel Xeon).", "r²SCAN+rVV10 single point of a slab in our DFT code, 3 runs (128 atoms): 768 to 1,456 s each on 60 vCPUs (Intel Xeon).", "r²SCAN+rVV10 relaxation of a slab in our DFT code, 4 runs (48 to 80 atoms): 61 to 117 s each on 16 vCPUs (Intel Xeon).", "r²SCAN+rVV10 single point of a slab in our DFT code, 4 runs (48 to 80 atoms): 61 to 147 s each on 16 vCPUs (Intel Xeon)."]}